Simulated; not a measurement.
{"material": "P-42₁m AgYTe₂(100) on P2/c GdTaO₄(11-1)", "family": "junctions of semiconductors and insulators", "design": {"substrate": "GdTaO4", "film": "AgYTe2", "fit": 1}, "method": "One abrupt interface between two stoichiometric slabs in vacuum, at 0 K, with the film strained to the substrate. Indices are on the axes of each space group's standard setting. Each crystal was relaxed beforehand in r²SCAN+rVV10 in VASP. The learned potential PET-MAD ranked its faces and endings, and with D3 chose the arrangement, and but for magnetic metals and some other magnets set the film's thinning and inner displacements and each slab's far face, which DFT holds as they are. r²SCAN+rVV10 in our DFT code (PAW, 480 eV, dipole correction) relaxed up to 6 Å on each side of the interface, and the same atoms of each slab alone, for up to three pairs of endings. The values are those of the pair with the highest work of separation less the cost of its two cuts, which is the potential's less what the bare slabs gain in DFT. Band edges are those of the unstrained bulk crystals in HSE06, plus any spin–orbit shift from r²SCAN in VASP, lined up by the atoms' potentials in each slab's middle, and followed to the interface along any field there.", "check_against_measurements": {"summary": "The valence offsets were compared with published measurements on 103 pairs, whatever face was measured, and the conduction offsets on 40, many of them derived from measured gaps. They were 0.91 and 0.93 eV off (root mean square). Half of the valence offsets were within 0.38 eV, but 19 missed by over 1 eV, and the worst by 3.9 eV. Sorted afterwards, those with a face that is said to be made neutral by a partly filled plane, or with a warning of a field, did no better than predicting no change, and those with a gap of over 6 eV were about 1.2 eV off. The work and the dipole are unchecked. About a fifth of the library was added after this comparison: most of its magnets, ordered alloys and semimetals, every crystal of over 24 atoms, and those with Pr, Nd or a noble gas.", "properties": {"valence offset": {"bar": "missed, with a mean error in a change of 0.92 eV, against a bar of 0.35 and 1.76 for predicting no change", "least_change_taken_as_resolved": "0.95 eV"}, "conduction offset": {"bar": "missed, with a mean error in a change of 0.70 eV, against a bar of 0.35 and 1.42 for predicting no change", "least_change_taken_as_resolved": "0.95 eV"}}}, "known_limit": "Where our DFT code holds a lanthanide's 4f shell in the core, it uses pslibrary's PAW files with an added f projector. That projector was set by agreement with VASP, so a repeat in VASP isn't wholly independent.", "warnings": ["The 4f electrons of Gd are held in the core, as for a trivalent atom, by pslibrary's PAW files with an added f projector that was set by agreement with VASP.", "Nothing tests how far the two crystals would react in time, or whether this interface could be grown. Other faces, endings or oxygen contents can give very different values."], "caution": "Some of these results are doubtful; see the notes after them.", "substrate": {"formula": "GdTaO4", "space_group": "P2/c", "lattice_lengths_A": [5.141, 5.462, 5.326], "face": "(11-1)", "cells_in_the_ending": 1, "outer_planes_before_relaxing": "O₃, Gd₂TaO at 1.0 Å, TaO at 1.3 Å, O₃ at 2.0 Å", "on_the_relaxed_bare_face": "each element's outermost atom lies at a depth of 0.0 Å for O, 1.1 Å for Ta and 1.1 Å for Gd", "hse06_gap_eV": 5.6, "r2scan_rvv10_gap_without_spin_orbit_coupling_eV": 4.54, "spin_orbit_coupling_included": true, "bare_ionisation_energy_eV": 8.11, "bare_electron_affinity_eV": 2.51}, "film": {"formula": "AgYTe2", "space_group": "P-42_1m", "lattice_lengths_A": [7.124, 7.124, 4.634], "face": "(100)", "cells_in_the_ending": 1, "outer_planes_before_relaxing": "Te, AgY at 1.4 Å, Te at 2.9 Å", "on_the_relaxed_bare_face": "each element's outermost atom lies at a depth of 0.0 Å for Te, 1.7 Å for Y and 2.2 Å for Ag", "note": "The lattice lengths are the unstrained crystal's, and the bare levels the strained film's.", "hse06_gap_eV": 1.44, "r2scan_rvv10_gap_without_spin_orbit_coupling_eV": 1.08, "spin_orbit_coupling_included": true, "bare_ionisation_energy_eV": 5.79, "bare_electron_affinity_eV": 4.35}, "fit": "3 cells of AgYTe₂(100) on 2 of GdTaO₄(11-1), with [010] along [101], in 93.5 Å² and 228 atoms; the film is strained by −1.7% and −4.0% in the plane and +3.3% along its normal", "values": {"valence_offset_eV": 3.12, "conduction_offset_eV": -1.05, "work_of_separation_J_per_m2": 0.5, "shortest_distance_across_A": 2.12, "interface_dipole_eV": 0.8, "alignment": "straddling (type I), with the lower conduction edge in AgYTe₂ and the higher valence edge in AgYTe₂"}, "standard_errors": {}, "definitions": {"valence_offset_eV": "The film's valence edge less the substrate's.", "conduction_offset_eV": "The film's conduction edge less the substrate's.", "work_of_separation_J_per_m2": "The energy to part the interface into two relaxed slabs, with the film still strained.", "shortest_distance_across_A": "The shortest distance between an atom of the substrate and one of the film.", "interface_dipole_eV": "How far joining raises the film's levels against the substrate's, from where a common vacuum level puts them."}, "search": ["the learned potential PET-MAD, with D3's dispersion, relaxed 32 placings, and has a work of separation of 0.54 J/m² for this one", "GdTaO₄ ends, before relaxing and in one cell of its face, in O₃, Gd₂TaO at 1.0 Å, TaO at 1.3 Å, O₃ at 2.0 Å", "AgYTe₂ ends, before relaxing and in one cell of its face, in Te, AgY at 1.4 Å, Te at 2.9 Å", "the potential has no spin, and was given Y in place of Gd"], "other_endings": [], "bonding": "shortest distance across 2.12 Å (Y–O, the film's atom first); contacts within 1.17 times their covalent radii and 0.7 Å of both atoms' shortest: Y–O 2.1 per nm² at 2.12–2.23 Å, Te–Ta 1.1 per nm² at 2.90 Å, Te–Gd 3.2 per nm² at 3.21–3.48 Å", "structure": {"cell_A": [[6.959, 0.0, 0.0], [-0.278, 13.431, 0.0], [0.0, 0.0, 60.48]], "symbols": "O O O O Ta Gd Gd Ta O O O O O O O O Ta Gd Gd Ta O O O O O O O O Ta Gd Gd Ta O O O O O O O O Ta Gd Gd Ta O O O O O O O O Ta Gd Gd Ta O O O O O O O O Ta Gd Gd Ta O O O O O O O O Ta Gd Gd Ta O O O O O O O O Ta Gd Gd Ta O O O O O O O O Ta Gd Gd Ta O O O O O O O O Ta Gd Gd Ta O O O O O O O O Ta Gd Gd Ta O O O O O O O O Ta Gd Gd Ta O O O O Te Ag Y Te Te Ag Y Te Te Ag Y Te Te Ag Y Te Te Ag Y Te Te Ag Y Te Te Ag Y Te Te Ag Y Te Te Ag Y Te Te Ag Y Te Te Ag Y Te Te Ag Y Te Te Ag Y Te Te Ag Y Te Te Ag Y Te Te Ag Y Te Te Ag Y Te Te Ag Y Te Te Ag Y Te Te Ag Y Te Te Ag Y Te", "substrate_atoms": 144, "positions_from_the_learned_potential_A": [[2.69, 3.65, 7.89], [6.58, 4.02, 8.32], [5.07, 6.42, 8.2], [4.56, 0.16, 8.63], [1.39, 2.98, 9.02], [3.04, 6.04, 9.02], [4.83, 2.5, 9.1], [6.46, 5.74, 9.14], [-0.02, 1.6, 9.01], [2.73, 2.03, 9.97], [1.34, 4.57, 10.08], [4.66, 4.6, 10.11], [6.35, 6.18, 11.1], [2.99, 6.36, 11.27], [5.13, 2.01, 11.31], [0.88, 2.49, 11.96], [4.65, 5.11, 12.0], [3.0, 1.57, 12.14], [1.17, 4.82, 12.29], [6.49, 1.28, 12.37], [3.29, 3.91, 12.44], [6.02, 4.37, 13.03], [1.22, 0.07, 13.09], [4.77, 0.2, 13.27], [6.37, 1.76, 14.28], [2.96, 1.88, 14.46], [1.49, 4.31, 14.52], [4.22, 4.76, 15.15], [4.66, 0.69, 15.18], [6.33, 3.86, 15.32], [1.18, 0.37, 15.41], [2.85, 3.54, 15.55], [6.64, 6.19, 15.58], [2.41, 6.64, 16.21], [4.56, 2.35, 16.27], [1.15, 2.47, 16.44], [2.75, 4.03, 17.46], [6.3, 4.16, 17.64], [4.83, 6.58, 17.7], [4.22, 0.32, 18.33], [1.04, 2.96, 18.36], [2.71, 6.14, 18.49], [4.52, 2.64, 18.59], [6.19, 5.82, 18.72], [6.64, 1.74, 18.75], [2.41, 2.2, 19.39], [0.94, 4.62, 19.44], [4.49, 4.75, 19.62], [6.09, 6.3, 20.64], [2.71, 6.43, 20.78], [4.79, 2.16, 20.87], [0.61, 2.58, 21.44], [4.38, 5.24, 21.53], [2.69, 1.69, 21.65], [0.91, 4.89, 21.76], [6.19, 1.41, 21.85], [3.02, 4.02, 21.98], [5.76, 4.44, 22.51], [0.93, 0.14, 22.56], [4.36, 0.34, 22.78], [6.16, 1.86, 23.74], [2.41, 1.9, 24.08], [1.15, 4.27, 24.06], [3.98, 4.94, 24.59], [4.26, 0.74, 24.68], [5.99, 3.98, 24.7], [0.78, 0.28, 24.76], [2.67, 3.68, 25.0], [6.35, 6.28, 24.84], [5.38, 13.3, 25.43], [4.33, 2.51, 25.51], [2.18, 3.97, 26.76], [6.03, 10.37, 7.89], [2.96, 10.73, 8.32], [1.45, 13.14, 8.2], [0.94, 6.88, 8.63], [4.73, 9.7, 9.02], [6.38, 12.75, 9.02], [1.21, 9.21, 9.1], [2.84, 12.46, 9.14], [3.32, 8.31, 9.01], [6.07, 8.75, 9.97], [4.68, 11.29, 10.08], [1.04, 11.31, 10.11], [2.73, 12.89, 11.1], [6.33, 13.08, 11.27], [1.51, 8.73, 11.31], [4.22, 9.21, 11.96], [1.03, 11.83, 12.0], [6.34, 8.28, 12.14], [4.51, 11.54, 12.29], [2.87, 8.0, 12.37], [6.63, 10.63, 12.44], [2.41, 11.08, 13.03], [4.56, 6.79, 13.09], [1.15, 6.92, 13.27], [2.75, 8.47, 14.28], [6.3, 8.6, 14.46], [4.83, 11.02, 14.52], [0.6, 11.48, 15.15], [1.04, 7.4, 15.18], [2.71, 10.58, 15.32], [4.52, 7.08, 15.41], [6.19, 10.26, 15.55], [3.02, 12.9, 15.58], [5.75, 13.36, 16.21], [0.94, 9.06, 16.27], [4.49, 9.19, 16.44], [6.09, 10.75, 17.46], [2.68, 10.87, 17.64], [1.21, 13.3, 17.7], [0.6, 7.03, 18.33], [4.38, 9.68, 18.36], [6.05, 12.85, 18.49], [0.9, 9.36, 18.59], [2.57, 12.53, 18.72], [3.02, 8.46, 18.75], [5.75, 8.91, 19.39], [4.28, 11.34, 19.44], [0.87, 11.46, 19.62], [2.47, 13.02, 20.64], [5.98, 13.14, 20.81], [1.2, 8.87, 20.85], [3.95, 9.32, 21.5], [0.76, 11.91, 21.52], [6.05, 8.41, 21.62], [4.24, 11.65, 21.71], [2.58, 8.09, 21.84], [6.34, 10.72, 21.89], [2.14, 11.19, 22.56], [4.31, 6.92, 22.6], [0.96, 6.97, 22.73], [2.46, 8.6, 23.77], [6.16, 8.75, 23.92], [4.55, 11.17, 23.94], [0.38, 11.44, 24.73], [0.84, 7.45, 24.68], [2.49, 10.65, 24.75], [4.26, 7.23, 24.88], [5.8, 10.29, 24.99], [2.62, 12.97, 25.31], [2.2, 6.69, 25.64], [0.73, 8.98, 25.99], [4.26, 9.35, 25.79], [2.44, 6.35, 52.59], [3.9, 10.57, 50.39], [1.3, 8.57, 50.97], [6.64, 6.32, 49.53], [3.07, 8.45, 48.59], [1.03, 9.82, 47.17], [4.7, 6.2, 47.2], [6.03, 8.47, 45.69], [2.62, 6.55, 45.01], [4.58, 9.71, 43.51], [1.13, 8.82, 43.52], [6.71, 6.52, 42.01], [3.16, 8.44, 41.33], [1.11, 9.76, 39.83], [4.65, 6.18, 39.84], [6.03, 8.47, 38.33], [2.62, 6.55, 37.65], [4.58, 9.71, 36.15], [1.13, 8.82, 36.16], [6.71, 6.52, 34.65], [3.16, 8.44, 33.97], [1.21, 9.87, 32.56], [4.67, 6.2, 32.41], [6.24, 8.43, 31.13], [2.51, 6.65, 30.16], [4.58, 9.37, 29.17], [0.7, 8.68, 28.16], [5.83, 6.27, 27.75], [2.53, 1.87, 52.59], [3.99, 6.1, 50.39], [1.4, 4.09, 50.97], [6.74, 1.85, 49.53], [3.16, 3.97, 48.59], [1.12, 5.34, 47.17], [4.79, 1.72, 47.2], [6.13, 4.0, 45.69], [2.71, 2.08, 45.01], [4.67, 5.24, 43.51], [1.23, 4.34, 43.52], [6.81, 2.05, 42.01], [3.26, 3.97, 41.33], [1.21, 5.28, 39.83], [4.75, 1.7, 39.84], [6.13, 4.0, 38.33], [2.71, 2.08, 37.65], [4.67, 5.24, 36.15], [1.23, 4.34, 36.16], [6.81, 2.05, 34.65], [3.26, 3.97, 33.97], [1.36, 5.5, 32.53], [4.75, 1.77, 32.51], [6.42, 3.9, 31.2], [2.82, 2.12, 30.14], [4.39, 4.72, 29.55], [1.16, 4.41, 28.54], [6.89, 1.91, 27.39], [2.34, 10.83, 52.59], [4.09, 1.62, 50.39], [1.21, 13.05, 50.97], [6.55, 10.8, 49.53], [2.98, 12.93, 48.59], [1.22, 0.86, 47.17], [4.61, 10.67, 47.2], [5.94, 12.95, 45.69], [2.53, 11.03, 45.01], [4.76, 0.76, 43.51], [1.04, 13.29, 43.52], [6.62, 11.0, 42.01], [3.07, 12.92, 41.33], [1.3, 0.8, 39.83], [4.56, 10.66, 39.84], [5.94, 12.95, 38.33], [2.53, 11.03, 37.65], [4.76, 0.76, 36.15], [1.04, 13.29, 36.16], [6.62, 11.0, 34.65], [3.07, 12.92, 33.97], [1.43, 0.92, 32.51], [4.53, 10.59, 32.42], [6.06, 12.94, 31.21], [2.41, 10.77, 30.09], [5.08, 0.92, 29.16], [0.98, 13.2, 28.98], [6.01, 11.22, 27.72]], "relaxed_positions_A": [[2.69, 3.65, 7.89], [6.58, 4.02, 8.32], [5.07, 6.42, 8.2], [4.56, 0.16, 8.63], [1.39, 2.98, 9.02], [3.04, 6.04, 9.02], [4.83, 2.5, 9.1], [6.46, 5.74, 9.14], [-0.02, 1.6, 9.01], [2.73, 2.03, 9.97], [1.34, 4.57, 10.08], [4.66, 4.6, 10.11], [6.35, 6.18, 11.1], [2.99, 6.36, 11.27], [5.13, 2.01, 11.31], [0.88, 2.49, 11.96], [4.65, 5.11, 12.0], [3.0, 1.57, 12.14], [1.17, 4.82, 12.29], [6.49, 1.28, 12.37], [3.29, 3.91, 12.44], [6.02, 4.37, 13.03], [1.22, 0.07, 13.09], [4.77, 0.2, 13.27], [6.37, 1.76, 14.28], [2.96, 1.88, 14.46], [1.49, 4.31, 14.52], [4.22, 4.76, 15.15], [4.66, 0.69, 15.18], [6.33, 3.86, 15.32], [1.18, 0.37, 15.41], [2.85, 3.54, 15.55], [6.64, 6.19, 15.58], [2.41, 6.64, 16.21], [4.56, 2.35, 16.27], [1.15, 2.47, 16.44], [2.75, 4.03, 17.46], [6.3, 4.16, 17.64], [4.83, 6.58, 17.7], [4.22, 0.32, 18.33], [1.04, 2.96, 18.36], [2.71, 6.14, 18.49], [4.52, 2.64, 18.59], [6.19, 5.82, 18.72], [6.64, 1.74, 18.75], [2.41, 2.2, 19.39], [0.94, 4.62, 19.44], [4.49, 4.75, 19.62], [6.09, 6.3, 20.64], [2.71, 6.43, 20.81], [4.8, 2.15, 20.88], [0.58, 2.58, 21.45], [4.39, 5.25, 21.54], [2.69, 1.7, 21.71], [0.91, 4.91, 21.79], [6.18, 1.4, 21.89], [3.04, 4.03, 21.99], [5.75, 4.44, 22.54], [0.92, 0.16, 22.59], [4.37, 0.35, 22.82], [6.14, 1.86, 23.78], [2.42, 1.92, 24.1], [1.18, 4.27, 24.06], [3.99, 4.96, 24.63], [4.25, 0.76, 24.73], [6.02, 3.99, 24.8], [0.77, 0.31, 24.84], [2.68, 3.69, 25.05], [6.39, 6.29, 24.85], [5.35, 13.3, 25.5], [4.31, 2.51, 25.58], [2.15, 4.0, 26.78], [6.03, 10.37, 7.89], [2.96, 10.73, 8.32], [1.45, 13.14, 8.2], [0.94, 6.88, 8.63], [4.73, 9.7, 9.02], [6.38, 12.75, 9.02], [1.21, 9.21, 9.1], [2.84, 12.46, 9.14], [3.32, 8.31, 9.01], [6.07, 8.75, 9.97], [4.68, 11.29, 10.08], [1.04, 11.31, 10.11], [2.73, 12.89, 11.1], [6.33, 13.08, 11.27], [1.51, 8.73, 11.31], [4.22, 9.21, 11.96], [1.03, 11.83, 12.0], [6.34, 8.28, 12.14], [4.51, 11.54, 12.29], [2.87, 8.0, 12.37], [6.63, 10.63, 12.44], [2.41, 11.08, 13.03], [4.56, 6.79, 13.09], [1.15, 6.92, 13.27], [2.75, 8.47, 14.28], [6.3, 8.6, 14.46], [4.83, 11.02, 14.52], [0.6, 11.48, 15.15], [1.04, 7.4, 15.18], [2.71, 10.58, 15.32], [4.52, 7.08, 15.41], [6.19, 10.26, 15.55], [3.02, 12.9, 15.58], [5.75, 13.36, 16.21], [0.94, 9.06, 16.27], [4.49, 9.19, 16.44], [6.09, 10.75, 17.46], [2.68, 10.87, 17.64], [1.21, 13.3, 17.7], [0.6, 7.03, 18.33], [4.38, 9.68, 18.36], [6.05, 12.85, 18.49], [0.9, 9.36, 18.59], [2.57, 12.53, 18.72], [3.02, 8.46, 18.75], [5.75, 8.91, 19.39], [4.28, 11.34, 19.44], [0.87, 11.46, 19.62], [2.47, 13.02, 20.64], [5.98, 13.15, 20.83], [1.23, 8.87, 20.86], [3.95, 9.32, 21.51], [0.76, 11.93, 21.53], [6.07, 8.41, 21.68], [4.23, 11.66, 21.75], [2.58, 8.09, 21.88], [6.35, 10.73, 21.91], [2.12, 11.2, 22.59], [4.31, 6.92, 22.62], [0.95, 7.02, 22.76], [2.48, 8.61, 23.8], [6.15, 8.77, 24.01], [4.54, 11.17, 23.99], [0.34, 11.47, 24.73], [0.86, 7.49, 24.72], [2.47, 10.66, 24.85], [4.28, 7.27, 24.94], [5.78, 10.33, 25.07], [2.62, 13.0, 25.36], [2.2, 6.71, 25.69], [0.79, 9.03, 26.02], [4.25, 9.4, 25.88], [2.44, 6.42, 52.69], [3.91, 10.64, 50.48], [1.31, 8.64, 51.06], [6.65, 6.39, 49.62], [3.07, 8.52, 48.69], [1.03, 9.89, 47.26], [4.7, 6.27, 47.3], [6.04, 8.54, 45.79], [2.62, 6.62, 45.1], [4.58, 9.78, 43.61], [1.14, 8.89, 43.61], [6.72, 6.59, 42.11], [3.17, 8.51, 41.42], [1.12, 9.83, 39.93], [4.66, 6.25, 39.93], [6.04, 8.54, 38.43], [2.62, 6.62, 37.74], [4.58, 9.78, 36.24], [1.14, 8.89, 36.25], [6.72, 6.59, 34.75], [3.17, 8.51, 34.06], [1.27, 9.95, 32.59], [4.7, 6.27, 32.49], [6.26, 8.53, 31.2], [2.54, 6.69, 30.21], [4.51, 9.02, 29.05], [0.79, 8.74, 28.23], [5.8, 6.38, 27.81], [2.53, 1.94, 52.69], [4.0, 6.16, 50.48], [1.4, 4.16, 51.06], [6.74, 1.92, 49.62], [3.17, 4.04, 48.69], [1.13, 5.41, 47.26], [4.8, 1.79, 47.3], [6.13, 4.07, 45.79], [2.72, 2.15, 45.1], [4.67, 5.31, 43.61], [1.23, 4.41, 43.61], [6.81, 2.12, 42.11], [3.26, 4.03, 41.42], [1.21, 5.35, 39.93], [4.75, 1.77, 39.93], [6.13, 4.07, 38.43], [2.72, 2.15, 37.74], [4.67, 5.31, 36.24], [1.23, 4.41, 36.25], [6.81, 2.12, 34.75], [3.26, 4.03, 34.06], [1.39, 5.57, 32.61], [4.75, 1.83, 32.6], [6.43, 3.98, 31.28], [2.79, 2.18, 30.22], [4.38, 4.7, 29.6], [1.14, 4.46, 28.59], [6.89, 1.94, 27.47], [2.35, 10.9, 52.69], [4.09, 1.69, 50.48], [1.21, 13.12, 51.06], [6.56, 10.87, 49.62], [2.98, 13.0, 48.69], [1.22, 0.93, 47.26], [4.61, 10.74, 47.3], [5.94, 13.02, 45.79], [2.53, 11.1, 45.1], [4.77, 0.83, 43.61], [1.05, 13.36, 43.61], [6.62, 11.07, 42.11], [3.07, 12.99, 41.42], [1.3, 0.87, 39.93], [4.56, 10.72, 39.93], [5.94, 13.02, 38.43], [2.53, 11.1, 37.74], [4.77, 0.83, 36.24], [1.05, 13.36, 36.25], [6.62, 11.07, 34.75], [3.07, 12.99, 34.06], [1.44, 0.98, 32.6], [4.56, 10.65, 32.51], [6.06, 13.01, 31.31], [2.56, 10.82, 30.06], [5.09, 1.06, 29.29], [0.98, 13.22, 29.1], [6.05, 11.2, 27.83]], "largest_force_eV_per_A": 0.064}, "notes_on_the_results": {"warnings": ["The joined cell has rearranged, moving an atom of O in GdTaO₄ by 2.1 Å, and another search could end elsewhere.", "The crystals have begun to react or mix, and the values include that. These atoms have lost at least half of their shortest bonds to their own crystal, and are bonded to the other: 1 O of GdTaO₄ (from Gd to Y)."]}, "run_times": ["structure search with the learned potential PET-MAD and D3 (228 atoms): 472 s on 16 vCPUs (Intel Xeon).", "r²SCAN+rVV10 potentials and edges of a bulk crystal in our DFT code (12 atoms): 5 s on 16 vCPUs (AMD EPYC).", "HSE06 band edges of a bulk crystal in our DFT code (12 atoms): 31 s on 16 vCPUs (AMD EPYC).", "r²SCAN+rVV10 potentials and edges of a bulk crystal in our DFT code (8 atoms): 6 s on 16 vCPUs (AMD EPYC).", "HSE06 band edges of a bulk crystal in our DFT code (8 atoms): 19 s on 16 vCPUs (AMD EPYC).", "r²SCAN+rVV10 relaxation of a slab in our DFT code, 4 runs (144 to 228 atoms): 602 to 8,278 s each on 16 vCPUs (Intel Xeon).", "r²SCAN+rVV10 single point of a slab in our DFT code (228 atoms): 1,617 s on 60 vCPUs (Intel Xeon).", "r²SCAN+rVV10 single point of a slab in our DFT code (144 atoms): 352 s on 16 vCPUs (Intel Xeon).", "r²SCAN+rVV10 relaxation of a slab in our DFT code (84 atoms): 87 s on 16 vCPUs (AMD EPYC).", "r²SCAN+rVV10 single point of a slab in our DFT code (84 atoms): 185 s on 16 vCPUs (Intel Xeon)."]}